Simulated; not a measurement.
{"formula": "YMnGa4", "space_group": "Pmma", "property": "altermagnetism and spin splitting", "method": {"name": "r²SCAN", "program": "dft", "known_error": "Its classing of a given order agreed with a second analysis for all 137 antiferromagnets in our tests, so it is as sure as the calculated order and structure."}, "notes": ["The remaining notes are on the crystal's structure and ground state.", "r²SCAN can give a metal moments that are too large, or that the real one lacks, and can choose the wrong order."], "caution": "The crystal's structure or ground state is in some doubt; see the notes after the results.", "structure": {"cell": {"a": 7.676, "b": 4.01, "c": 6.876}, "sites": [["Y", "2e", 0.25, 0, 0.3645], ["Mn", "2e", 0.25, 0, 0.7984], ["Ga", "2a", 0, 0, 0], ["Ga", "2f", 0.25, 0.5, 0.0449], ["Ga", "4j", 0.0669, 0.5, 0.6751]], "relaxed_in": "r²SCAN", "starting_structure": "a guess, made by putting other elements into a known structure and scaling its cell"}, "values": {"is_altermagnet": false, "largest_spin_moment_within_a_sphere_μB": 2.66}, "ground_state": {"method": "r²SCAN", "program": "dft", "energy_above_hull_meV_per_atom": 100, "magnetic_order": "antiferromagnetic"}, "notes_on_the_results": {"notes": ["In the calculated order, spins are parallel out to 4.01 Å, and opposed in all of the Mn–Mn pairs at 4.73 Å and in all at 5.62 Å. The real crystal's pattern can be another.", "It isn't an altermagnet, since an inversion takes one spin's atoms to the other's, which makes the two spins' bands the same at every k-point. None of the orders that were searched is one.", "The remaining notes are on the crystal's structure and ground state.", "Another structure of this formula, one built by analogy with a form of YNiGa₄, in space group Cmcm, lies 24 meV per atom below the crystal."]}}